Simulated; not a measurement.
{"formula": "RaGaAtO6", "space_group": "P312", "property": "band gap", "method": {"name": "HSE06, without phonons or spin–orbit coupling, but for the values that name the coupling", "program": "dft", "known_error": "In our tests on 31 oxides and halides of Zn, Cd, Ga, In, Ge, Sn or Sb, HSE06's gap was nearly always narrower than the measured one, by 0.55 eV on average."}, "notes": ["HSE06's band edges were sought on its k-mesh, at points where the ground state's bands lie at or near their edges, and where its own levels pointed to a narrower gap. So a place that symmetry doesn't fix is usually taken from those bands, and is only rough.", "The change that spin–orbit coupling makes to the gap is from HSE06 made self-consistent with it.", "Coordinates of k are in the reciprocal axes of the conventional cell.", "The remaining notes are on the crystal's structure and ground state.", "Nearly all the compounds of At and Ra from which the hull is built are copies of like elements' compounds, so a missing competing phase is likelier than usual.", "Spin–orbit coupling, left out unless a result names it, is strong in At. In our r²SCAN tests it raised four astatides' formation energies by 0.2 eV per At atom, lowered KAtF₄'s by as much, and narrowed the astatides' gaps by up to 0.9 eV."], "values": {"band_gap_eV": 2.58, "gap_type": "indirect", "valence_top_at": "near k = (0.12, 0.12, 0.07)", "conduction_bottom_at": "Γ", "least_direct_gap_eV": 2.69, "least_direct_gap_at": "Γ", "band_gap_with_spin_orbit_eV": 2.54, "least_direct_gap_with_spin_orbit_eV": 2.66}, "structure": {"cell": {"a": 5.313, "c": 6.015}, "sites": [["Ra", "1a", 0, 0, 0], ["Ga", "1d", "1/3", "2/3", 0.5], ["At", "1f", "2/3", "1/3", 0.5], ["O", "6l", 0.0007, 0.3886, 0.6891]], "relaxed_in": "r²SCAN", "starting_structure": "a guess, made by putting other elements into another crystal's structure, with its cell estimated from like compounds, by learned potentials and a fit to DFT's volumes"}, "ground_state": {"method": "r²SCAN", "program": "dft", "energy_above_hull_meV_per_atom": 63, "band_gap_eV": 1.53, "band_gap_with_spin_orbit_eV": 1.5, "magnetic_order": "none"}, "run_times": {"this_property": ["HSE06 single point with band energies, 2 runs (9 atoms): 13 s (24 k-points, bands at 1 k-point) and 49 s (81 k-points, bands at 4 k-points) on 16 vCPUs (Intel Xeon).", "HSE06+SOC single point with band energies (9 atoms, 24 k-points, bands at 1 k-point): 79 s on 32 vCPUs (Intel Xeon).", "Together these used 59 vCPU-minutes."]}}